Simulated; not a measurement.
{"series": "Diffusion of Cu along interfaces of Rh (fcc)", "what_changes": "the liner or cap", "about": "These values are gathered from the members' own records, and the series may have further members that aren't given here. A pair of members is compared in the methods that have both. The methods disagree on it if two put it in opposite orders, each by more than any stated margin, and it's otherwise too close to tell if one is within that margin. Signs are counted likewise. A percentage is null where the mean size is within the margin. Agreement between methods doesn't show that they're right.", "quantities": [{"quantity": "activation energy in the easiest direction, in eV", "methods_and_checks": ["r²SCAN forms and saddles in the DFT code, from a learned potential's search, with the other methods as single points on those structures, scaled to their own lattices. They're at 0 K, with one defect in a small periodic cell. Each activation energy counts from the lowest state in its own cell, so an interface that binds the mover can have a higher one than the crystal and still carry more. H, B, C, N and O were made to travel only as interstitials. Guests weren't tried inside the liner or cap. This sort missed its lab check, of activation energies along wires' interfaces. Differences between liners or caps were off by 0.39 eV, or 128% of their measured size. Real liners and caps are often amorphous, and ours are crystals."], "members": [{"member": "coincidence interface of Rh(111) with Al-terminated α-Al2O3(0001)", "r²SCAN": 2.44, "PBEsol": 2.62, "RPBE": 2.18}, {"member": "coincidence interface of Rh(111) with N-terminated TiN(111)", "r²SCAN": 1.99, "PBEsol": 2.62, "RPBE": 1.71}, {"member": "coincidence interface of Rh(111) with O-terminated α-quartz SiO2(0001)", "r²SCAN": 1.4, "PBEsol": 2.02, "RPBE": 2.0}, {"member": "coincidence interface of Rh(111) with Si-terminated 3C-SiC(111)", "note": "For Cu as an interstitial, or on a site beside an interstitial Rh atom, at the interface: in this narrow cell its displaced atoms can form a row that closes on its own image, which is no lone defect. Such forms were set aside, with the hops whose proposed paths pass them, though one such form lies 0.47 eV lower in r²SCAN, at the relaxations' settings. ", "r²SCAN": 2.99, "PBEsol": 3.27, "RPBE": 2.81}, {"member": "coincidence interface of Rh(111) with Ta-terminated WC-type TaN(0001)", "note": "For Cu in place of Rh, with one Rh vacancy, at the interface: the host can rebuild around it into a structure that is 0.97 eV lower in r²SCAN, at the relaxations' settings. That was set aside, so its forms here are only metastable, and a route through rebuilt ones might have a lower top.", "r²SCAN": 2.94, "PBEsol": 3.17, "RPBE": 2.75}, {"member": "coincidence interface of Rh(111) with Ti-terminated TiN(111)", "note": "For Cu in place of Rh, with one Rh vacancy, at the interface: the host can rebuild around it into a structure that is 0.72 eV lower in r²SCAN, at the relaxations' settings. That was set aside, so its forms here are only metastable, and a route through rebuilt ones might have a lower top.", "r²SCAN": 3.25, "PBEsol": 3.58, "RPBE": 3.05}, {"member": "coincidence interface of Rh(111) with β-Si3N4(0001)", "r²SCAN": 2.58, "PBEsol": 2.67, "RPBE": 2.44}], "agreement": {"margin": 0.05, "all methods": {"on_each_member's_sign": {"agree": 7, "disagree": 0}, "on_each_pair's_order": {"agree": 16, "disagree": 1, "too_close_to_tell": 4}}, "PBEsol against r²SCAN": {"on_each_member's_sign": {"agree": 7, "disagree": 0}, "on_each_pair's_order": {"agree": 17, "disagree": 0, "too_close_to_tell": 4}, "mean_difference": 0.337, "mean_absolute_difference_as_percent_of_the_mean_size": 13.4, "mean_absolute_difference_in_changes_between_members_as_percent_of_their_mean_size": 32.3}, "RPBE against r²SCAN": {"on_each_member's_sign": {"agree": 7, "disagree": 0}, "on_each_pair's_order": {"agree": 19, "disagree": 1, "too_close_to_tell": 1}, "mean_difference": -0.0929, "mean_absolute_difference_as_percent_of_the_mean_size": 10.5, "mean_absolute_difference_in_changes_between_members_as_percent_of_their_mean_size": 36.0}}}, {"quantity": "segregation energy of the lowest state, in eV (negative where it's bound)"}, {"quantity": "activation energy in the easiest direction less the perfect crystal's, in eV", "methods_and_checks": ["r²SCAN forms and saddles in the DFT code, from a learned potential's search, with the other methods as single points on those structures, scaled to their own lattices. They're at 0 K, with one defect in a small periodic cell. Each activation energy counts from the lowest state in its own cell, so an interface that binds the mover can have a higher one than the crystal and still carry more. H, B, C, N and O were made to travel only as interstitials. Guests weren't tried inside the liner or cap. This sort missed its lab check, of activation energies along wires' interfaces. Differences between liners or caps were off by 0.39 eV, or 128% of their measured size. Real liners and caps are often amorphous, and ours are crystals."], "members": [{"member": "coincidence interface of Rh(111) with Al-terminated α-Al2O3(0001)", "r²SCAN": -1.0, "PBEsol": -1.17, "RPBE": -1.03}, {"member": "coincidence interface of Rh(111) with N-terminated TiN(111)", "r²SCAN": -1.45, "PBEsol": -1.16, "RPBE": -1.5}, {"member": "coincidence interface of Rh(111) with O-terminated α-quartz SiO2(0001)", "r²SCAN": -2.04, "PBEsol": -1.76, "RPBE": -1.21}, {"member": "coincidence interface of Rh(111) with Si-terminated 3C-SiC(111)", "note": "For Cu as an interstitial, or on a site beside an interstitial Rh atom, at the interface: in this narrow cell its displaced atoms can form a row that closes on its own image, which is no lone defect. Such forms were set aside, with the hops whose proposed paths pass them, though one such form lies 0.47 eV lower in r²SCAN, at the relaxations' settings. ", "r²SCAN": -0.45, "PBEsol": -0.51, "RPBE": -0.4}, {"member": "coincidence interface of Rh(111) with Ta-terminated WC-type TaN(0001)", "note": "For Cu in place of Rh, with one Rh vacancy, at the interface: the host can rebuild around it into a structure that is 0.97 eV lower in r²SCAN, at the relaxations' settings. That was set aside, so its forms here are only metastable, and a route through rebuilt ones might have a lower top.", "r²SCAN": -0.5, "PBEsol": -0.61, "RPBE": -0.46}, {"member": "coincidence interface of Rh(111) with Ti-terminated TiN(111)", "note": "For Cu in place of Rh, with one Rh vacancy, at the interface: the host can rebuild around it into a structure that is 0.72 eV lower in r²SCAN, at the relaxations' settings. That was set aside, so its forms here are only metastable, and a route through rebuilt ones might have a lower top.", "r²SCAN": -0.19, "PBEsol": -0.21, "RPBE": -0.16}, {"member": "coincidence interface of Rh(111) with β-Si3N4(0001)", "r²SCAN": -0.86, "PBEsol": -1.11, "RPBE": -0.77}], "agreement": {"margin": 0.05, "all methods": {"on_each_member's_sign": {"agree": 7, "disagree": 0}, "on_each_pair's_order": {"agree": 17, "disagree": 1, "too_close_to_tell": 3}}, "PBEsol against r²SCAN": {"on_each_member's_sign": {"agree": 7, "disagree": 0}, "on_each_pair's_order": {"agree": 18, "disagree": 0, "too_close_to_tell": 3}, "mean_difference": -0.00571, "mean_absolute_difference_as_percent_of_the_mean_size": 18.2, "mean_absolute_difference_in_changes_between_members_as_percent_of_their_mean_size": 32.4}, "RPBE against r²SCAN": {"on_each_member's_sign": {"agree": 7, "disagree": 0}, "on_each_pair's_order": {"agree": 19, "disagree": 1, "too_close_to_tell": 1}, "mean_difference": 0.137, "mean_absolute_difference_as_percent_of_the_mean_size": 17.3, "mean_absolute_difference_in_changes_between_members_as_percent_of_their_mean_size": 36.0}}}, {"quantity": "activation energy of that mover's dilute flux in the easiest direction less the perfect crystal's, in eV (with the segregation energy counted)", "methods_and_checks": ["r²SCAN forms and saddles in the DFT code, from a learned potential's search, with the other methods as single points on those structures, scaled to their own lattices. They're at 0 K, with one defect in a small periodic cell. Each activation energy counts from the lowest state in its own cell, so an interface that binds the mover can have a higher one than the crystal and still carry more. H, B, C, N and O were made to travel only as interstitials. Guests weren't tried inside the liner or cap. This sort missed its lab check, of activation energies along wires' interfaces. Differences between liners or caps were off by 0.39 eV, or 128% of their measured size. Real liners and caps are often amorphous, and ours are crystals."], "members": [{"member": "coincidence interface of Rh(111) with Al-terminated α-Al2O3(0001)", "r²SCAN": -1.24, "PBEsol": -1.49, "RPBE": -1.31}, {"member": "coincidence interface of Rh(111) with N-terminated TiN(111)", "r²SCAN": -1.94, "PBEsol": -1.64, "RPBE": -1.96}, {"member": "coincidence interface of Rh(111) with O-terminated α-quartz SiO2(0001)", "r²SCAN": -2.58, "PBEsol": -2.68, "RPBE": -2.3}, {"member": "coincidence interface of Rh(111) with Si-terminated 3C-SiC(111)", "note": "For Cu as an interstitial, or on a site beside an interstitial Rh atom, at the interface: in this narrow cell its displaced atoms can form a row that closes on its own image, which is no lone defect. Such forms were set aside, with the hops whose proposed paths pass them, though one such form lies 0.47 eV lower in r²SCAN, at the relaxations' settings. ", "r²SCAN": -0.69, "PBEsol": -0.71, "RPBE": -0.62}, {"member": "coincidence interface of Rh(111) with Ta-terminated WC-type TaN(0001)", "note": "For Cu in place of Rh, with one Rh vacancy, at the interface: the host can rebuild around it into a structure that is 0.97 eV lower in r²SCAN, at the relaxations' settings. That was set aside, so its forms here are only metastable, and a route through rebuilt ones might have a lower top.", "r²SCAN": -0.7, "PBEsol": -0.81, "RPBE": -0.64}, {"member": "coincidence interface of Rh(111) with Ti-terminated TiN(111)", "note": "For Cu in place of Rh, with one Rh vacancy, at the interface: the host can rebuild around it into a structure that is 0.72 eV lower in r²SCAN, at the relaxations' settings. That was set aside, so its forms here are only metastable, and a route through rebuilt ones might have a lower top.", "r²SCAN": -0.38, "PBEsol": -0.39, "RPBE": -0.34}, {"member": "coincidence interface of Rh(111) with β-Si3N4(0001)", "r²SCAN": -1.38, "PBEsol": -1.69, "RPBE": -1.28}], "agreement": {"margin": 0.05, "all methods": {"on_each_member's_sign": {"agree": 7, "disagree": 0}, "on_each_pair's_order": {"agree": 18, "disagree": 0, "too_close_to_tell": 3}}, "PBEsol against r²SCAN": {"on_each_member's_sign": {"agree": 7, "disagree": 0}, "on_each_pair's_order": {"agree": 19, "disagree": 0, "too_close_to_tell": 2}, "mean_difference": -0.0714, "mean_absolute_difference_as_percent_of_the_mean_size": 12.3, "mean_absolute_difference_in_changes_between_members_as_percent_of_their_mean_size": 24.5}, "RPBE against r²SCAN": {"on_each_member's_sign": {"agree": 7, "disagree": 0}, "on_each_pair's_order": {"agree": 19, "disagree": 0, "too_close_to_tell": 2}, "mean_difference": 0.0657, "mean_absolute_difference_as_percent_of_the_mean_size": 7.2, "mean_absolute_difference_in_changes_between_members_as_percent_of_their_mean_size": 13.5}}}]}